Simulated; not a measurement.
{"material": "P31c Ge₃N₄(10-10) on F-43m InAs(110)", "family": "junctions of semiconductors and insulators", "design": {"substrate": "InAs", "film": "Ge3N4", "fit": 1}, "method": "One abrupt interface between two stoichiometric slabs in vacuum, at 0 K, with the film strained to the substrate. Indices are on the axes of each space group's standard setting. Each crystal was relaxed beforehand in r²SCAN+rVV10 in VASP. The learned potential PET-MAD ranked its faces and endings, and with D3 chose the arrangement, and but for magnetic metals and some other magnets set the film's thinning and inner displacements and each slab's far face, which DFT holds as they are. r²SCAN+rVV10 in our DFT code (PAW, 480 eV, dipole correction) relaxed up to 6 Å on each side of the interface, and the same atoms of each slab alone, for up to three pairs of endings. The values are those of the pair with the highest work of separation less the cost of its two cuts, which is the potential's less what the bare slabs gain in DFT. Band edges are those of the unstrained bulk crystals in HSE06, plus any spin–orbit shift from r²SCAN in VASP, lined up by the atoms' potentials in each slab's middle, and followed to the interface along any field there.", "check_against_measurements": {"summary": "The valence offsets were compared with published measurements on 103 pairs, whatever face was measured, and the conduction offsets on 40, many of them derived from measured gaps. They were 0.91 and 0.93 eV off (root mean square). Half of the valence offsets were within 0.38 eV, but 19 missed by over 1 eV, and the worst by 3.9 eV. Sorted afterwards, those with a face that is said to be made neutral by a partly filled plane, or with a warning of a field, did no better than predicting no change, and those with a gap of over 6 eV were about 1.2 eV off. The work and the dipole are unchecked. About a fifth of the library was added after this comparison: most of its magnets, ordered alloys and semimetals, every crystal of over 24 atoms, and those with Pr, Nd or a noble gas.", "properties": {"valence offset": {"bar": "missed, with a mean error in a change of 0.92 eV, against a bar of 0.35 and 1.76 for predicting no change", "least_change_taken_as_resolved": "0.95 eV"}, "conduction offset": {"bar": "missed, with a mean error in a change of 0.70 eV, against a bar of 0.35 and 1.42 for predicting no change", "least_change_taken_as_resolved": "0.95 eV"}}}, "known_limit": "Our DFT code often warns that a k-mesh, which is shifted off Γ, lacks the crystal's symmetry. For 107 bulk crystals with that warning, the HSE06 gaps were within 0.1 eV of VASP's. Its effect on the slabs is untested.", "warnings": ["Only those faces of Ge₃N₄ that have small cells were tried, so it may have one of lower energy.", "Nothing tests how far the two crystals would react in time, or whether this interface could be grown. Other faces, endings or oxygen contents can give very different values."], "caution": "Some of these results are doubtful; see the notes after them.", "substrate": {"formula": "InAs", "space_group": "F-43m", "lattice_lengths_A": [6.088, 6.088, 6.088], "face": "(110)", "cells_in_the_ending": 1, "outer_planes_before_relaxing": "InAs, InAs at 2.2 Å", "on_the_relaxed_bare_face": "each element's outermost atom lies at a depth of 0.0 Å for As and 0.7 Å for In", "hse06_gap_eV": 0.29, "r2scan_rvv10_gap_without_spin_orbit_coupling_eV": 0.12, "spin_orbit_coupling_included": true, "bare_ionisation_energy_eV": 5.13, "bare_electron_affinity_eV": 4.84}, "film": {"formula": "Ge3N4", "space_group": "P31c", "lattice_lengths_A": [8.207, 8.207, 5.936], "face": "(10-10)", "cells_in_the_ending": 1, "outer_planes_before_relaxing": "Ge, GeN at 0.7 Å, N₄ at 1.3 Å, Ge at 1.8 Å (the cut goes through a plane of Ge₂, and leaves it partly filled, with Ge)", "on_the_relaxed_bare_face": "each element's outermost atom lies at a depth of 0.0 Å for Ge and 0.2 Å for N", "note": "The lattice lengths are the unstrained crystal's, and the bare levels the strained film's.", "hse06_gap_eV": 3.82, "r2scan_rvv10_gap_without_spin_orbit_coupling_eV": 2.77, "spin_orbit_coupling_included": true, "bare_ionisation_energy_eV": 6.78, "bare_electron_affinity_eV": 2.96}, "fit": "1 cell of Ge₃N₄(10-10) on 2 of InAs(110), with [0001] along [001], in 52.4 Å² and 128 atoms; the film is strained by +4.9% and +2.6% in the plane and −2.5% along its normal", "values": {"valence_offset_eV": -1.52, "conduction_offset_eV": 2.01, "work_of_separation_J_per_m2": 1.25, "shortest_distance_across_A": 1.87, "interface_dipole_eV": 0.13, "alignment": "straddling (type I), with the lower conduction edge in InAs and the higher valence edge in InAs"}, "standard_errors": {}, "definitions": {"valence_offset_eV": "The film's valence edge less the substrate's.", "conduction_offset_eV": "The film's conduction edge less the substrate's.", "work_of_separation_J_per_m2": "The energy to part the interface into two relaxed slabs, with the film still strained.", "shortest_distance_across_A": "The shortest distance between an atom of the substrate and one of the film.", "interface_dipole_eV": "How far joining raises the film's levels against the substrate's, from where a common vacuum level puts them."}, "search": ["the learned potential PET-MAD, with D3's dispersion, relaxed 32 placings, and has a work of separation of 1.23 J/m² for this one", "InAs ends, before relaxing and in one cell of its face, in InAs, InAs at 2.2 Å", "Ge₃N₄ ends, before relaxing and in one cell of its face, in Ge, GeN at 0.7 Å, N₄ at 1.3 Å, Ge at 1.8 Å (the cut goes through a plane of Ge₂, and leaves it partly filled, with Ge)"], "other_endings": [], "bonding": "shortest distance across 1.87 Å (N–As, the film's atom first); contacts within 1.17 times their covalent radii and 0.7 Å of both atoms' shortest: N–As 3.8 per nm² at 1.87–1.88 Å, Ge–As 1.9 per nm² at 2.42 Å, Ge–In 1.9 per nm² at 2.65 Å", "structure": {"cell_A": [[0.0, 6.088, 0.0], [-8.609, 0.0, 0.0], [0.0, 0.0, 57.6]], "symbols": "In As In As In As In As In As In As In As In As In As In As In As In As In As In As In As In As In As In As In As In As In As In As Ge Ge N N N N N Ge Ge Ge Ge N N N N N N Ge Ge Ge Ge N N N N N Ge Ge Ge Ge N N N N N Ge Ge Ge Ge N N N N N N Ge Ge Ge Ge N N N N N Ge Ge Ge Ge N N N N N Ge Ge Ge Ge N N N N N N Ge Ge Ge Ge N N N N N Ge Ge", "substrate_atoms": 44, "positions_from_the_learned_potential_A": [[-4.3, 0.43, 7.82], [-2.15, 1.72, 7.09], [-2.14, 3.03, 9.4], [-4.3, 4.55, 9.52], [-4.3, 0.02, 11.68], [-2.15, 1.55, 11.62], [-2.15, 3.04, 13.79], [-4.3, 4.57, 13.79], [-0.0, 6.09, 15.94], [-2.15, 1.52, 15.94], [-2.15, 3.04, 18.1], [-0.0, 4.57, 18.1], [-4.3, 0.0, 20.25], [-2.15, 1.52, 20.25], [-2.15, 3.04, 22.4], [-4.3, 4.57, 22.4], [-4.31, 0.07, 24.46], [-2.12, 1.57, 24.62], [-2.16, 3.27, 26.7], [-4.42, 4.59, 26.56], [-4.97, 0.48, 28.21], [-2.49, 1.44, 28.55], [-8.61, 0.43, 7.82], [-6.45, 1.72, 7.09], [-6.45, 3.03, 9.4], [-8.6, 4.55, 9.52], [-8.61, 0.02, 11.68], [-6.45, 1.55, 11.62], [-6.46, 3.04, 13.79], [0.0, 4.57, 13.79], [-4.3, 6.09, 15.94], [-6.46, 1.52, 15.94], [-6.46, 3.04, 18.1], [-4.3, 4.57, 18.1], [0.0, 0.0, 20.25], [-6.46, 1.52, 20.25], [-6.46, 3.04, 22.4], [0.0, 4.57, 22.4], [-8.61, 6.04, 24.6], [-6.5, 1.52, 24.52], [-6.31, 2.76, 26.84], [-8.44, 4.52, 26.87], [-0.07, 0.16, 28.87], [-8.23, 2.38, 30.47], [-4.47, 2.16, 50.51], [-2.8, 5.36, 49.88], [-4.22, 0.36, 50.42], [-3.6, 3.59, 49.99], [-1.16, 5.76, 50.26], [-6.24, 2.0, 50.08], [-7.01, 4.99, 49.67], [-5.86, 0.24, 49.44], [-6.8, 3.33, 48.88], [-3.65, 3.43, 48.07], [-0.12, 5.28, 48.89], [-8.53, 3.45, 48.2], [-2.85, 5.07, 47.97], [-5.4, 0.41, 47.67], [-5.41, 3.36, 47.64], [-2.69, 1.93, 47.65], [-8.44, 0.52, 47.54], [-0.83, 2.12, 47.24], [-3.64, 0.4, 47.12], [-6.85, 0.38, 46.56], [-5.78, 3.39, 45.87], [-6.83, 1.93, 45.53], [-6.73, 4.94, 45.52], [-1.13, 2.48, 45.4], [-3.56, 0.52, 45.3], [-4.13, 3.53, 44.99], [-2.86, 2.16, 44.75], [-8.25, 2.16, 44.34], [-3.94, 5.2, 44.14], [-7.16, 5.2, 43.73], [-8.43, 0.49, 43.49], [-7.86, 3.56, 43.18], [-5.44, 5.53, 43.08], [-2.43, 1.9, 42.97], [-2.53, 4.97, 42.96], [-1.45, 0.35, 42.58], [-2.55, 3.42, 41.93], [-7.91, 3.41, 41.34], [-5.17, 5.14, 41.29], [-4.26, 3.5, 41.11], [-6.98, 4.95, 40.79], [-1.08, 0.37, 40.78], [-1.08, 3.41, 40.78], [-6.98, 1.9, 40.77], [-4.26, 0.45, 40.45], [-5.17, 2.09, 40.26], [-7.91, 0.36, 40.21], [-2.55, 0.37, 39.63], [-1.45, 3.4, 38.98], [-2.53, 1.93, 38.6], [-2.42, 4.94, 38.59], [-5.44, 2.48, 38.47], [-7.86, 0.52, 38.37], [-8.43, 3.53, 38.06], [-7.16, 2.16, 37.82], [-3.94, 2.16, 37.41], [-8.25, 5.2, 37.22], [-2.85, 5.2, 36.81], [-4.12, 0.49, 36.56], [-3.56, 3.56, 36.25], [-1.13, 5.53, 36.15], [-6.73, 1.9, 36.04], [-6.83, 4.97, 36.03], [-5.76, 0.36, 35.67], [-6.84, 3.41, 35.01], [-3.58, 3.42, 34.43], [-0.86, 5.12, 34.37], [-8.53, 3.5, 34.13], [-2.67, 4.96, 33.86], [-5.39, 0.4, 33.88], [-5.36, 3.39, 33.88], [-2.63, 1.91, 33.9], [-8.54, 0.4, 33.47], [-0.84, 2.06, 33.33], [-3.6, 0.41, 33.35], [-6.82, 0.35, 32.67], [-5.73, 3.39, 32.08], [-6.93, 2.0, 31.75], [-6.33, 5.07, 31.52], [-1.16, 2.38, 31.52], [-3.68, 0.6, 31.53], [-4.17, 3.56, 31.07], [-2.93, 2.17, 30.81], [-4.67, 5.4, 30.57]], "relaxed_positions_A": [[-4.3, 0.43, 7.82], [-2.15, 1.72, 7.09], [-2.14, 3.03, 9.4], [-4.3, 4.55, 9.52], [-4.3, 0.02, 11.68], [-2.15, 1.55, 11.62], [-2.15, 3.04, 13.79], [-4.3, 4.57, 13.79], [0.0, 6.09, 15.94], [-2.15, 1.52, 15.94], [-2.15, 3.04, 18.1], [0.0, 4.57, 18.1], [-4.3, 0.0, 20.25], [-2.15, 1.52, 20.25], [-2.15, 3.04, 22.4], [-4.3, 4.57, 22.4], [-4.32, 0.06, 24.47], [-2.13, 1.57, 24.62], [-2.17, 3.27, 26.72], [-4.43, 4.6, 26.58], [-5.01, 0.51, 28.22], [-2.48, 1.42, 28.55], [-8.61, 0.43, 7.82], [-6.45, 1.72, 7.09], [-6.45, 3.03, 9.4], [-8.6, 4.55, 9.52], [-8.61, 0.02, 11.68], [-6.45, 1.55, 11.62], [-6.46, 3.04, 13.79], [0.0, 4.57, 13.79], [-4.3, 6.09, 15.94], [-6.46, 1.52, 15.94], [-6.46, 3.04, 18.1], [-4.3, 4.57, 18.1], [0.0, 0.0, 20.25], [-6.46, 1.52, 20.25], [-6.46, 3.04, 22.4], [0.0, 4.57, 22.4], [-8.61, 6.05, 24.6], [-6.5, 1.53, 24.53], [-6.31, 2.77, 26.87], [-8.44, 4.51, 26.86], [-0.04, 0.13, 28.92], [-8.23, 2.37, 30.47], [-4.48, 2.16, 50.52], [-2.8, 5.36, 49.89], [-4.22, 0.36, 50.42], [-3.6, 3.59, 50.0], [-1.17, 5.77, 50.27], [-6.24, 2.0, 50.09], [-7.01, 4.99, 49.68], [-5.86, 0.24, 49.44], [-6.8, 3.33, 48.89], [-3.65, 3.43, 48.07], [-0.13, 5.28, 48.9], [-8.53, 3.45, 48.21], [-2.85, 5.07, 47.97], [-5.4, 0.41, 47.67], [-5.41, 3.37, 47.65], [-2.69, 1.93, 47.66], [-8.44, 0.53, 47.55], [-0.83, 2.12, 47.24], [-3.64, 0.4, 47.13], [-6.86, 0.39, 46.56], [-5.78, 3.4, 45.88], [-6.83, 1.93, 45.54], [-6.73, 4.94, 45.52], [-1.14, 2.49, 45.41], [-3.56, 0.52, 45.31], [-4.13, 3.53, 45.0], [-2.86, 2.16, 44.76], [-8.25, 2.16, 44.35], [-3.95, 5.2, 44.15], [-7.16, 5.2, 43.74], [-8.43, 0.49, 43.5], [-7.87, 3.56, 43.19], [-5.44, 5.53, 43.08], [-2.43, 1.9, 42.98], [-2.53, 4.98, 42.96], [-1.45, 0.35, 42.59], [-2.56, 3.42, 41.93], [-7.91, 3.41, 41.35], [-5.17, 5.14, 41.3], [-4.26, 3.5, 41.11], [-6.99, 4.95, 40.8], [-1.08, 0.37, 40.79], [-1.08, 3.42, 40.79], [-6.99, 1.9, 40.77], [-4.26, 0.46, 40.45], [-5.18, 2.09, 40.26], [-7.91, 0.37, 40.22], [-2.55, 0.37, 39.64], [-1.46, 3.4, 38.99], [-2.53, 1.93, 38.61], [-2.43, 4.94, 38.59], [-5.44, 2.49, 38.48], [-7.86, 0.52, 38.38], [-8.44, 3.53, 38.07], [-7.17, 2.16, 37.83], [-3.94, 2.16, 37.42], [-8.25, 5.2, 37.22], [-2.86, 5.2, 36.81], [-4.12, 0.49, 36.57], [-3.56, 3.56, 36.26], [-1.14, 5.53, 36.16], [-6.73, 1.9, 36.05], [-6.83, 4.98, 36.03], [-5.76, 0.36, 35.67], [-6.84, 3.41, 35.0], [-3.58, 3.42, 34.43], [-0.86, 5.12, 34.37], [-8.53, 3.5, 34.14], [-2.67, 4.96, 33.87], [-5.38, 0.39, 33.89], [-5.36, 3.38, 33.88], [-2.62, 1.91, 33.91], [-8.55, 0.4, 33.46], [-0.84, 2.06, 33.34], [-3.6, 0.41, 33.35], [-6.82, 0.35, 32.67], [-5.73, 3.39, 32.08], [-6.93, 2.0, 31.76], [-6.33, 5.07, 31.52], [-1.16, 2.42, 31.53], [-3.68, 0.61, 31.54], [-4.16, 3.57, 31.09], [-2.92, 2.17, 30.8], [-4.66, 5.4, 30.56]], "largest_force_eV_per_A": 0.066}, "notes_on_the_results": {"warnings": ["r²SCAN all but closes InAs's gap, so its edges are less sure.", "Alone, the slab of Ge₃N₄ has states deep in its gap, as a face that isn't fully reconstructed does. Its bare levels, the dipole and the work may therefore be far from a real surface's, and so may the line-up where the crystals hardly bond.", "The joined cell has rearranged, moving an atom of As in InAs by 2.5 Å, and another search could end elsewhere.", "The crystals have begun to react or mix, and the values include that. These atoms have lost at least half of their shortest bonds to their own crystal, and are bonded to the other: 1 As of InAs (from In to N)."]}, "run_times": ["structure search with the learned potential PET-MAD and D3 (128 atoms): 455 s on 16 vCPUs (Intel Xeon).", "r²SCAN+rVV10 potentials and edges of a bulk crystal in our DFT code, 2 runs (2 to 28 atoms): 4 to 26 s each on 16 vCPUs (AMD EPYC).", "HSE06 band edges of a bulk crystal in our DFT code (2 atoms): 6 s on 16 vCPUs (AMD EPYC).", "HSE06 band edges of a bulk crystal in our DFT code (28 atoms): 16 s on 60 vCPUs (AMD EPYC).", "r²SCAN+rVV10 relaxation of a slab in our DFT code, 3 runs (44 to 128 atoms): 117 to 436 s each on 16 vCPUs (Intel Xeon).", "r²SCAN+rVV10 single point of a slab in our DFT code, 3 runs (44 to 128 atoms): 33 to 195 s each on 16 vCPUs (AMD EPYC, Intel Xeon)."]}